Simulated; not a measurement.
{"formula": "RaBAsO5", "space_group": "P3_121", "property": "orbital make-up of the electronic states", "method": {"name": "r²SCAN, with Löwdin's projections of the states", "program": "our DFT code", "known_error": "In our tests on 61 crystals, our DFT code and VASP agreed within 0.05 eV on a centre and 1 point on a share nine times in ten, but another choice of orbitals often changes a share by 10 to 60% of itself, and typically moves a centre by 0.1 eV, or by 0.3 for an early metal's d and 0.7 for a metal's p."}, "notes": ["Our DFT code projects the states on free atoms' orbitals, made orthogonal by Löwdin's method, and our own script averages over energy, so counts and shares are approximate.", "A shell's centre is the mean energy of the middle 80% of its filled states, over all its element's atoms, and its marks are the means around their 10% and 90% points. Its count includes its share of the bonds, so a formally empty shell has one too.", "What a shell has below the lowest energy that is counted, as in the 2s bands of N, O and F, is left out, so its count can be short.", "Energies are from the valence-band top, and states are counted down to −12 eV, or −17 for As 4s. A shell may have gaps between its marks, so its centre is a mean and needn't be a level. Weight in a distant band can pull a mark far out, and the centre too.", "The shares of the highest filled and the lowest empty state are means over any states that are degenerate with them. Those within 0.3 eV can differ, since a flatter band nearby can outweigh that state.", "The empty d shell of Ra is projected on for the shares, and not for the counts.", "The d shell of Ra is wide enough to take in part of the neighbours' states, so its weight in the filled states can be too high.", "The values leave out spin–orbit coupling.", "The remaining notes are on the crystal's structure and ground state.", "Nearly all the compounds of Ra from which the hull is built are copies of like elements' compounds, so a missing competing phase is likelier than usual.", "The gap in r²SCAN is typically 20 to 30% too narrow, by our tests."], "caution": "Some of these results are doubtful; see the notes after them.", "structure": {"cell": {"a": 7.452, "c": 7.215}, "sites": [["Ra", "3a", 0.392, 0, "1/3"], ["B", "3a", 0.9065, 0, "1/3"], ["As", "3b", 0.3877, 0, "5/6"], ["O", "3b", 0.9724, 0, "5/6"], ["O", "6c", 0.1389, 0.3151, 0.0226], ["O", "6c", 0.1546, 0.5772, 0.3074]], "relaxed_in": "r²SCAN", "starting_structure": "a guess, made by putting other elements into another crystal's structure, with its cell estimated from like compounds, by learned potentials and a fit to DFT's volumes"}, "values": {"filled_shells": {"B 2p": {"electrons_per_atom": 1.1, "centre_eV": -5.86, "lower_mark_eV": -8.4, "upper_mark_eV": -2.8}, "As 4s": {"electrons_per_atom": 0.5, "centre_eV": -8.72, "lower_mark_eV": -9.9, "upper_mark_eV": -5.6}, "As 4p": {"electrons_per_atom": 1.2, "centre_eV": -4.79, "lower_mark_eV": -7.9, "upper_mark_eV": -2.2}, "O 2p": {"electrons_per_atom": 5.0, "centre_eV": -2.67, "lower_mark_eV": -7.2, "upper_mark_eV": -0.7}}, "shares_within_0.3_eV_of_the_valence_band_top_percent": {"O 2p": 97, "Ra 6d": 1, "B 2p": 1, "the rest": 2}, "shares_within_0.3_eV_of_the_conduction_band_bottom_percent": {"O 2p": 18, "As 4s": 18, "Ra 6d": 2, "B 2p": 1, "the rest": 61}, "shares_of_the_highest_filled_state_percent": {"O 2p": 98, "the rest": 1}, "shares_of_the_lowest_empty_state_percent": {"As 4s": 17, "O 2p": 15, "Ra 6d": 1, "B 2p": 1, "the rest": 65}}, "ground_state": {"method": "r²SCAN", "program": "our DFT code", "energy_above_hull_meV_per_atom": 0, "magnetic_order": "none"}, "notes_on_the_results": {"notes": ["The rest of the states lies in shells that aren't named, such as most elements' outer s, or in no orbital, as between the atoms. At the conduction-band bottom it is so large that the named shells are a poor description. Most metals' empty p shells aren't projected on, so their neighbours' counts and shares take in part of that weight."]}, "run_times": {"this_property": ["Our DFT code, r²SCAN single point with density of states, 2 runs (24 atoms, 4×4×4 k-mesh, 648-point k-mesh for the density of states): 94 s to 2.1 min each on 16 vCPUs (Intel Xeon).", "Of these, the runs added for the analysis of the shells (methods run: r²SCAN) used 25 vCPU-minutes.", "Of these, the runs added for the analysis of the band edges (methods run: r²SCAN) used 33 vCPU-minutes.", "A calculation may also rest on runs that weren't added for it."]}}